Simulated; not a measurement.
{"formula": "CaAgAu", "space_group": "Pnma", "property": "plasma frequency and Fermi velocity", "method": {"name": "r²SCAN", "program": "The DFT code and BoltzTraP2 26.3.1", "known_error": "In our tests on 28 metals, its plasma frequencies missed the measured ones by 13% in the median and were mostly too high, most of all in the magnets Fe and FeSn, at 1.7 and 2.6 times the measured."}, "notes": ["BoltzTraP2 interpolated the bands from 900 irreducible k-points. The sums over the Fermi surface are at 300 K, without spin–orbit coupling. The plasma frequency is Drude's, unscreened. All electrons are taken to have one mean free path λ, which isn't calculated. Correlations that make electrons heavier are left out."], "caution": "The crystal's structure or ground state is in some doubt; see the notes after the results.", "values": {"plasma_frequency_eV": 4.24, "rms_fermi_velocity_1e5_m_per_s": 6.43, "resistivity_times_mean_free_path_1e-16_ohm_m2": 18.9, "lowest_plasma_frequency_eV": 4.15, "highest_plasma_frequency_eV": 4.39, "resistivity_times_mean_free_path_along_best_axis_1e-16_ohm_m2": 18.5, "resistivity_times_mean_free_path_along_worst_axis_1e-16_ohm_m2": 19.6}, "structure": {"cell": {"a": 7.28, "b": 4.283, "c": 8.611}, "sites": [["Ca", "4c", 0.0454, 0.25, 0.1869], ["Ag", "4c", 0.1343, 0.25, 0.562], ["Au", "4c", 0.2469, 0.25, 0.8752]], "relaxed_in": "r²SCAN", "starting_structure": "a guess, made by putting other elements into another crystal's structure, and relaxing or resizing it with learned potentials"}, "ground_state": {"method": "r²SCAN", "program": "dft", "energy_above_hull_meV_per_atom": 0, "magnetic_order": "none"}, "notes_on_the_results": {"notes": ["The plasma frequency is 4.39 eV along b, 4.18 along c and 4.15 along a, with a root mean square of 4.24. On their own k-mesh, these sums have 0.37 states per eV and atom at the Fermi level.", "The resistivity times λ is 18.5 × 10⁻¹⁶ Ω m² along c, 18.6 along b and 19.6 along a, with a harmonic mean of 18.9.", "The remaining notes are on the crystal's structure and ground state.", "Learned potentials relaxed some other structures of this formula and put them higher, and DFT didn't calculate them, so one may still be lower."]}, "run_times": {"this_property": ["r²SCAN single point with band energies, 7 runs (12 atoms, 168 k-points): from 14 s (bands at 60 k-points) to 46 s (bands at 900 k-points) on 16 vCPUs (AMD EPYC), summing to 2.8 min.", "BoltzTraP2, band interpolation and Boltzmann transport, 4 runs (12 atoms, 6 bands): from 5 s (60 irreducible k-points) to 9 s (900 irreducible k-points) on 4 vCPUs (Intel Xeon), summing to 28 s.", "Together these used 47 vCPU-minutes."]}}